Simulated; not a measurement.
{"reaction": "TaF5 + Ga(CH3)3 → Ta(CH3)F4 + Ga(CH3)2F", "what": "Exchange of ligands in the gas: F on Ta changes places with CH3 on the Ga of Ga(CH3)3.", "about": "One reaction of two uncharged molecules in the gas. The first is a precursor for atomic layer or chemical vapour deposition, a fragment of one or the product of its earlier exchanges, and the other a co-reactant, etchant, by-product or radical that it may meet. Such reactions run where doses overlap, and are only analogues of those on a surface. The reaction was listed by rule, so the same pair may react faster in another way, and its molecules may never have been made. Each is taken as a monomer, though some, such as BH3 and many of Al's, dimerise. Formulas show which atoms are joined, and no multiple bonds.", "method": {"program": "PySCF 2.15.1, in Gaussian basis sets with density fitting. Elements beyond Kr have scalar-relativistic core potentials, and lighter ones no relativity.", "search": "The learned potential OrbMol-v2 searched each molecule's shapes, conformers and spins. It sought the path from random guesses with the bonds half made, and by drawing the free molecules together, and followed each saddle down on both sides. Isomers of one complex are taken to interconvert freely.", "structures": "The lowest few forms of each molecule and the lowest path's saddles were relaxed in ωB97X-D3(BJ), in def2-TZVP with def2-SVP on C and H. So were that path's intermediates, and the reactants' complex and the deepest one where the potential binds them by over 34 kJ/mol, in one whole spin. That functional also gave the harmonic vibrations (by finite differences), the dipoles, the Mayer bond orders and the Hirshfeld charges, whose free atoms are spherical, spin-restricted Hartree–Fock ones.", "energies": "Single points on those structures in def2-TZVPD, with no counterpoise correction. ωB97M-V is the main method, and each molecule has the spin that is lowest in it. Open shells are unrestricted, and so is a singlet saddle, pair's complex or molecule with a partly filled d shell, where ωB97X-D3(BJ) finds that lower. Those states were tested for stability only in that functional, from which the others start. The d⁰ molecules of Cr, Ru and Os were tested too, unless a doubt says otherwise, but are taken as open shells only where all four functionals prefer that by 8 kJ/mol or more, since exact exchange favours it. Other singlet molecules are restricted and untested. r²SCAN has no exact exchange, and usually puts barriers too low. Spin–orbit coupling is left out, but for the levels of free O, OH and halogen atoms, which are from separate first-order PBE0 runs in our DFT code.", "CCSD(T)": "On restricted Hartree–Fock orbitals with a frozen core, in def2-TZVPP, plus MP2's change on going to def2-QZVPP. It isn't extrapolated to a complete basis. Transition metals' outer s and p shells, and the d shells of Ga to Br and In to I, are correlated in these valence bases with no counterpoise correction, which overbinds their saddles and complexes (by up to 26 kJ/mol, or 39%, in a few tests in MP2).", "thermal_terms": "Ideal gases at 1 bar, of rigid rotors with unscaled harmonic vibrations, each in one conformer. The entropy of modes under about 100 cm⁻¹ is damped by Grimme's formula. All the methods share these terms.", "rates": "Transition-state theory from the free reactants over each saddle, with Eckart's tunnelling. That is in series with their meeting, as hard spheres 5 Å across, and with the products' parting, by detailed balance with such a meeting (or for a single product, with its falling apart at kT/h). They're forward rates, in the limit of high pressure, with any complex in a steady state. An error of 10 kJ/mol changes one eightfold at 300 °C. The shared entropies' error can be tenfold too, and isn't in the spread."}, "known_errors": ["Against measurements on small molecules, ωB97M-V missed three of our five marks. Its reaction enthalpies are off by 7 kJ/mol on average (8%) in 27 cases with no transition metal, which passed, and by 20 (24%) in 14 with one, which missed. Its 16 rates of abstraction are off threefold on average, which passed. Its 12 other rates are off twentyfold, and their changes between like cases by 106%, which missed. The worst are its only two of transition metals: Ti(NMe2)4 with NH3 is ten million times too slow, for no known reason, and Fe(CO)4 with H2, which changes spin, 20,000 times too fast. Its 20 activation energies are off by 7 kJ/mol (42%), which missed. In that order CCSD(T), which lacks that Ti case, is off by 6%, 16%, elevenfold, eightfold and 21%. Four more cases have no calculated rate. Nearly all the rates are of silanes and germanes, and none is of Mo, W, Ru, Rh or Ir, nor of an exchange between centres, a silylation, an addition to an oxo or a transfer of O.", "In 47 random cases with a rate, most of them small, a separate search from other random starts gave one over ten times higher in 1 (2%), by 300,000 times, and over ten times lower in 2.", "DFT refines only the potential's lowest saddle for a stage, unless that fails. "], "molecules": {"TaF5": {"spin": "singlet", "reacting_bonds": ["Ta–F 1.85 Å, order 1.07"], "charges_e": ["Ta +1.04"], "dipole_D": 0.01, "symmetry_number": 6}, "Ga(CH3)3": {"spin": "singlet", "reacting_bonds": ["Ga–C 1.97 Å, order 1.03"], "charges_e": ["Ga +0.52"], "dipole_D": 0.0, "symmetry_number": 6}, "Ta(CH3)F4": {"spin": "singlet", "reacting_bonds": ["Ta–C 2.12 Å, order 1.10"], "charges_e": ["Ta +0.94"], "dipole_D": 1.78, "symmetry_number": 2}, "Ga(CH3)2F": {"spin": "singlet", "reacting_bonds": ["Ga–F 1.78 Å, order 0.93"], "charges_e": ["Ga +0.59"], "dipole_D": 2.86, "symmetry_number": 2}}, "reaction_enthalpy_at_298_K_kJ_mol": {"ωB97M-V": 34.0, "PW6B95-D3(BJ)": 30.0, "PBE0-D3(BJ)": 33.3, "r²SCAN-D4": 36.4, "CCSD(T)": 38.1, "range": "8.1 kJ/mol, 24% of their mean size", "signs": "agree"}, "of_which_zero_point_kJ_mol": -0.1, "reaction_entropy_at_298_K_J_mol_K": 20.7, "ωB97M-V_reaction_free_energy_at_1_bar_kJ_mol": {"100 °C": 26.2, "200 °C": 24.1, "300 °C": 21.9, "400 °C": 19.8}, "paths": [{"whole_spin": "singlet", "tries": 64, "path": "The lowest found. A lower one may exist.", "stages": [{"no_barrier": "On the potential the free reactants can fall together into an intermediate with both the old and the new bonds with no barrier. ωB97X-D3(BJ) single points at 20 places on that approach, from +2 to -95 kJ/mol over those molecules in their lowest spins, show none over 4 kJ/mol, though one between two of them wouldn't show, and that functional and basis tend to bind more than ωB97M-V does."}, {"no_barrier": "On the potential the free products can fall together into an intermediate with both the old and the new bonds with no barrier. ωB97X-D3(BJ) single points at 24 places on that approach, from +2 to -122 kJ/mol over those molecules in their lowest spins, show none over 4 kJ/mol, though one between two of them wouldn't show, and that functional and basis tend to bind more than ωB97M-V does."}], "lowest_complexes_found": [{"what": "the products' complex", "enthalpy_over_the_free_reactants_at_298_K_kJ_mol": {"ωB97M-V": -99.4, "PW6B95-D3(BJ)": -94.7, "PBE0-D3(BJ)": -84.5, "r²SCAN-D4": -92.8, "range": "14.9 kJ/mol, 16% of their mean size", "signs": "agree"}, "entropy_at_298_K_J_mol_K": -166.3, "parting": ["Ta–F 2.09 Å, order 0.50", "Ga–C 4.71 Å, order 0.00"], "forming": ["Ta–C 2.14 Å, order 1.11", "Ga–F 1.98 Å, order 0.39"], "other_bonds_between_the_two": ["F–Ga 2.00 Å, order 0.37"], "charge_on_the_first_reactants_atoms_e": -0.2}, {"what": "an intermediate with both the old and the new bonds", "enthalpy_over_the_free_reactants_at_298_K_kJ_mol": {"ωB97M-V": -62.8, "PW6B95-D3(BJ)": -60.1, "PBE0-D3(BJ)": -55.0, "r²SCAN-D4": -63.3, "range": "8.3 kJ/mol, 14% of their mean size", "signs": "agree"}, "entropy_at_298_K_J_mol_K": -172.7, "parting": ["Ta–F 2.01 Å, order 0.62", "Ga–C 2.17 Å, order 0.50"], "forming": ["Ta–C 2.38 Å, order 0.63", "Ga–F 2.02 Å, order 0.34"], "charge_on_the_first_reactants_atoms_e": -0.15}, {"what": "the reactants' complex", "enthalpy_over_the_free_reactants_at_298_K_kJ_mol": {"ωB97M-V": -28.2, "PW6B95-D3(BJ)": -28.8, "PBE0-D3(BJ)": -26.3, "r²SCAN-D4": -28.1, "range": "2.5 kJ/mol, 9% of their mean size", "signs": "agree"}, "entropy_at_298_K_J_mol_K": -138.6, "parting": ["Ta–F 1.89 Å, order 1.01", "Ga–C 2.01 Å, order 0.86"], "forming": ["Ta–C 2.63 Å, order 0.34", "Ga–F 4.72 Å, order 0.00"], "charge_on_the_first_reactants_atoms_e": -0.23}]}], "rates": {"no_saddle": "The methods enter only by the reaction's free energy, so their agreement says nothing of the rate's error.", "°C": [100, 200, 300, 400], "log10_rate_constant_cm3_per_molecule_and_s": {"ωB97M-V": [-13.3, -12.2, -11.5, -11.0], "PW6B95-D3(BJ)": [-12.7, -11.8, -11.2, -10.7], "PBE0-D3(BJ)": [-13.2, -12.1, -11.5, -11.0], "r²SCAN-D4": [-13.6, -12.5, -11.7, -11.2], "CCSD(T)": [-13.9, -12.7, -11.9, -11.3], "range": [1.2, 0.9, 0.7, 0.6]}, "ωB97M-V_log10_chance_per_collision": [-3.7, -2.7, -2.0, -1.6], "ωB97M-V_limited_at_300_°C_by": "the products' parting, so this is only a ceiling, and the need to line up can make the real rate far lower"}, "run_times": ["search over shapes, conformers and spins, with the learned potential OrbMol-v2, 4 runs (6 to 13 atoms): 19 to 38 s each on 4 vCPUs (AMD EPYC, Intel Xeon).", "ωB97X-D3(BJ) relaxations and vibrations, and single points in four functionals, in PySCF, 2 runs (6 to 9 atoms): 149 to 338 s each on 8 vCPUs (AMD EPYC).", "ωB97X-D3(BJ) relaxations and vibrations, and single points in four functionals, in PySCF, 2 runs (10 to 13 atoms): 203 to 341 s each on 4 vCPUs (AMD EPYC, Intel Xeon).", "search for a reaction's path, with the learned potential OrbMol-v2 (19 atoms): 520 s on 16 vCPUs (AMD EPYC).", "ωB97X-D3(BJ) single points along a path, in PySCF, 2 runs (19 atoms): 491 to 628 s each on 16 vCPUs (AMD EPYC, Intel Xeon).", "ωB97X-D3(BJ) relaxation of a complex, its vibrations, and single points in four functionals, in PySCF, 3 runs (19 atoms): 1,965 to 2,541 s each on 16 vCPUs (AMD EPYC).", "CCSD(T) in a triple-zeta basis, and MP2 in that and a quadruple-zeta one, in PySCF, 3 runs (6 to 13 atoms): 202 to 641 s each on 8 vCPUs (AMD EPYC, Intel Xeon).", "CCSD(T) in a triple-zeta basis, and MP2 in that and a quadruple-zeta one, in PySCF (9 atoms): 697 s on 16 vCPUs (AMD EPYC)."]}